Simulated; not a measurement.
{"formula": "At2Br", "space_group": "C2", "property": "Bader charges", "method": {"name": "r²SCAN+rVV10, with Bader's analysis of the density", "program": "our DFT code", "known_error": "In our tests on over 100 crystals, our DFT code's and VASP's mean charges of an element differed by 0.01 e in the median, and by about 0.3 e at most, in perchlorates, where our DFT code's match a calculation with all the electrons."}, "notes": ["Sites are numbered by element in the order of the structure's list, and are given only where an element's atoms differ by 0.05 e or more.", "A Bader charge is not an oxidation state: in a salt it's usually smaller, and in an alloy it also counts how the atoms share the space.", "Our own script averages the atoms' charges, and gives any maximum of the density on a bond between two like atoms of a non-metal or metalloid to those atoms.", "The values leave out spin–orbit coupling.", "The remaining notes are on the crystal's structure and ground state.", "Nearly all the compounds of At from which the hull is built are copies of like elements' compounds, so a missing competing phase is likelier than usual.", "Spin–orbit coupling, left out unless a result names it, is strong in At. In our r²SCAN tests it raised four astatides' formation energies by 0.2 eV per At atom, lowered KAtF₄'s by as much, and narrowed the astatides' gaps by up to 0.9 eV.", "The ground state's two gaps alone don't show whether spin–orbit coupling has inverted the bands.", "With spin–orbit coupling a gap in r²SCAN+rVV10 is usually too narrow, unless the bands are inverted, so it needn't be nearer the real one than the gap without."], "caution": "The crystal's structure or ground state is in some doubt; see the notes after the results.", "values": {"mean_charges_e": {"At": 0.18, "Br": -0.36}, "charges_of_unlike_sites_e": {"At1": 0.05, "At2": 0.36, "At3": 0.15}, "mean_basin_volumes_Å3": {"At": 44.1, "Br": 36.7}}, "structure": {"cell": {"a": 7.494, "b": 4.667, "c": 14.335, "beta": 95.23}, "sites": [["At", "2a", 0, 0, 0], ["At", "2b", 0, 0.3287, 0.5], ["At", "4c", 0.0613, 0.6204, 0.1717], ["Br", "4c", 0.1732, 0.2878, 0.337]], "relaxed_in": "r²SCAN+rVV10", "starting_structure": "a guess, made by putting other elements into another crystal's structure, with its cell estimated from like compounds, by learned potentials and a fit to DFT's volumes"}, "ground_state": {"method": "r²SCAN+rVV10", "program": "our DFT code", "energy_above_hull_meV_per_atom": 9, "magnetic_order": "none"}, "notes_on_the_results": {"notes": ["The remaining notes are on the crystal's structure and ground state.", "The crystal's relaxation moved far from the starting structure.", "At its size, the gap in r²SCAN+rVV10 is typically 20 to 40% too narrow, by our tests, and can be under half the real one."]}, "run_times": {"this_property": ["Our DFT code, r²SCAN+rVV10 single point with Bader charges (6 atoms, 192 k-points): 61 s on 4 vCPUs (Intel Xeon)."]}}